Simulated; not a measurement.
{"series": "Selective deposition: each precursor on a layer of phenol on amorphous Al₂O₃ with 7.2 OH per nm²", "what_changes": "the precursor", "about": "These values are gathered from the members' own records, and the series may have further members that aren't given here. A pair of members is compared in the methods that have both. The methods disagree on it if two put it in opposite orders, each by more than any stated margin, and it's otherwise too close to tell if one is within that margin. Signs are counted likewise. A percentage is null where the mean size is within the margin. Agreement between methods doesn't show that they're right.", "quantities": [{"quantity": "the whole precursor's adsorption energy on the full layer, in eV", "methods_and_checks": ["Plane-wave PAW DFT on slabs in the DFT code. Learned potentials proposed the structures, r²SCAN+rVV10 converged them, and any other method is a single point on those. Energies have no zero-point terms. Each member has the fastest of its searched reactions, by transition-state theory at 250 °C and 10 Pa, so the sort can change along the series. A product can fall back until its by-product leaves, or until a further step uses it up, which is assumed to take a second. An H atom that splits off an arriving molecule on a metal is assumed not to return. The layer is one packing in a small periodic cell, on an ideal slab, and a missing molecule repeats in every cell. A real layer has a range of gaps, and boundaries and dirt, and can spread aside to make room. A co-reactant can also change it, as by hydrolysing a silane's remaining ligands. So these numbers don't say whether a real film grows. No barrier in a layer has been checked against a measurement. Forty cases on layers were searched again, from another seed and with twice the effort. In r²SCAN+rVV10, 76 bound states moved by 0.06 eV on average (5% of the binding), and three were lower by 0.2 to 0.9 eV. 126 reactions' tops moved by 0.15 eV (13% of their mean distance from the gas's level): 12 were lower by 0.2 to 1.3 eV, and 14 higher by 0.2 to 1.0. So the fastest rate at 250 °C moved over a hundredfold on 17 of 75 faces. Both searches share their potentials and their rules for sites, and can miss the same path. These are calculated steps on ideal slabs, and no forecast of whether or where a film grows, even where the methods agree. A rule that we built on such steps called 22 of 50 published cases of selective deposition rightly (44%), where always saying “no selectivity” gets 25."], "members": [{"member": "MoCl₅ [molybdenum pentachloride]", "r²SCAN+rVV10": -0.69, "rev-vdW-DF2": -0.62, "optB88-vdW": -0.86, "HSE06-D3(BJ)": -0.77}, {"member": "MoO₂Cl₂ [dichlorodioxomolybdenum]", "r²SCAN+rVV10": -0.59, "rev-vdW-DF2": -0.44, "optB88-vdW": -0.69, "HSE06-D3(BJ)": -0.7}], "agreement": {"margin": 0.1, "all methods": {"on_each_member's_sign": {"agree": 2, "disagree": 0}, "on_each_pair's_order": {"agree": 0, "disagree": 0, "too_close_to_tell": 1}}, "rev-vdW-DF2 against r²SCAN+rVV10": {"on_each_member's_sign": {"agree": 2, "disagree": 0}, "on_each_pair's_order": {"agree": 0, "disagree": 0, "too_close_to_tell": 1}, "mean_difference": 0.11, "mean_absolute_difference_as_percent_of_the_mean_size": 17.2, "mean_absolute_difference_in_changes_between_members_as_percent_of_their_mean_size": null}, "optB88-vdW against r²SCAN+rVV10": {"on_each_member's_sign": {"agree": 2, "disagree": 0}, "on_each_pair's_order": {"agree": 0, "disagree": 0, "too_close_to_tell": 1}, "mean_difference": -0.135, "mean_absolute_difference_as_percent_of_the_mean_size": 21.1, "mean_absolute_difference_in_changes_between_members_as_percent_of_their_mean_size": null}, "HSE06-D3(BJ) against r²SCAN+rVV10": {"on_each_member's_sign": {"agree": 2, "disagree": 0}, "on_each_pair's_order": {"agree": 0, "disagree": 0, "too_close_to_tell": 1}, "mean_difference": -0.095, "mean_absolute_difference_as_percent_of_the_mean_size": 14.8, "mean_absolute_difference_in_changes_between_members_as_percent_of_their_mean_size": null}}}, {"quantity": "the energy of the fastest reaction's top on the full layer, from the reactants, in eV", "methods_and_checks": ["Plane-wave PAW DFT on slabs in the DFT code. Learned potentials proposed the structures, r²SCAN+rVV10 converged them, and any other method is a single point on those. Energies have no zero-point terms. Each member has the fastest of its searched reactions, by transition-state theory at 250 °C and 10 Pa, so the sort can change along the series. A product can fall back until its by-product leaves, or until a further step uses it up, which is assumed to take a second. An H atom that splits off an arriving molecule on a metal is assumed not to return. The layer is one packing in a small periodic cell, on an ideal slab, and a missing molecule repeats in every cell. A real layer has a range of gaps, and boundaries and dirt, and can spread aside to make room. A co-reactant can also change it, as by hydrolysing a silane's remaining ligands. So these numbers don't say whether a real film grows. No barrier in a layer has been checked against a measurement. Forty cases on layers were searched again, from another seed and with twice the effort. In r²SCAN+rVV10, 76 bound states moved by 0.06 eV on average (5% of the binding), and three were lower by 0.2 to 0.9 eV. 126 reactions' tops moved by 0.15 eV (13% of their mean distance from the gas's level): 12 were lower by 0.2 to 1.3 eV, and 14 higher by 0.2 to 1.0. So the fastest rate at 250 °C moved over a hundredfold on 17 of 75 faces. Both searches share their potentials and their rules for sites, and can miss the same path. These are calculated steps on ideal slabs, and no forecast of whether or where a film grows, even where the methods agree. A rule that we built on such steps called 22 of 50 published cases of selective deposition rightly (44%), where always saying “no selectivity” gets 25."], "members": [{"member": "MoCl₅ [molybdenum pentachloride]", "note": "[C₆H₅O]* + MoCl₅ → Cl* + [C₆H₅O]MoCl₄, where the inhibitor's group is in square brackets. Its top is a constrained structure, and no saddle. The path was still rising at its top, so the true one may be higher, unless that rise was only the springs' strain.", "r²SCAN+rVV10": 0.17, "rev-vdW-DF2": 0.32, "optB88-vdW": 0.02, "HSE06-D3(BJ)": 0.2}, {"member": "MoO₂Cl₂ [dichlorodioxomolybdenum]", "note": "[C₆H₅O]* + MoO₂Cl₂ → Cl* + [C₆H₅O]MoO₂Cl, where the inhibitor's group is in square brackets. Its top is a constrained structure, and no saddle.", "r²SCAN+rVV10": 0.15, "rev-vdW-DF2": 0.29, "optB88-vdW": 0.07, "HSE06-D3(BJ)": 0.12}], "agreement": {"margin": 0.1, "all methods": {"on_each_member's_sign": {"agree": 0, "disagree": 0, "too_close_to_tell": 2}, "on_each_pair's_order": {"agree": 0, "disagree": 0, "too_close_to_tell": 1}}, "rev-vdW-DF2 against r²SCAN+rVV10": {"on_each_member's_sign": {"agree": 2, "disagree": 0}, "on_each_pair's_order": {"agree": 0, "disagree": 0, "too_close_to_tell": 1}, "mean_difference": 0.145, "mean_absolute_difference_as_percent_of_the_mean_size": 90.6, "mean_absolute_difference_in_changes_between_members_as_percent_of_their_mean_size": null}, "optB88-vdW against r²SCAN+rVV10": {"on_each_member's_sign": {"agree": 0, "disagree": 0, "too_close_to_tell": 2}, "on_each_pair's_order": {"agree": 0, "disagree": 0, "too_close_to_tell": 1}, "mean_difference": -0.115, "mean_absolute_difference_as_percent_of_the_mean_size": 71.9, "mean_absolute_difference_in_changes_between_members_as_percent_of_their_mean_size": null}, "HSE06-D3(BJ) against r²SCAN+rVV10": {"on_each_member's_sign": {"agree": 2, "disagree": 0}, "on_each_pair's_order": {"agree": 0, "disagree": 0, "too_close_to_tell": 1}, "mean_difference": 0.0, "mean_absolute_difference_as_percent_of_the_mean_size": 18.8, "mean_absolute_difference_in_changes_between_members_as_percent_of_their_mean_size": null}}}, {"quantity": "the whole precursor's adsorption energy on the layer with one molecule missing, in eV", "methods_and_checks": ["Plane-wave PAW DFT on slabs in the DFT code. Learned potentials proposed the structures, r²SCAN+rVV10 converged them, and any other method is a single point on those. Energies have no zero-point terms. Each member has the fastest of its searched reactions, by transition-state theory at 250 °C and 10 Pa, so the sort can change along the series. A product can fall back until its by-product leaves, or until a further step uses it up, which is assumed to take a second. An H atom that splits off an arriving molecule on a metal is assumed not to return. The layer is one packing in a small periodic cell, on an ideal slab, and a missing molecule repeats in every cell. A real layer has a range of gaps, and boundaries and dirt, and can spread aside to make room. A co-reactant can also change it, as by hydrolysing a silane's remaining ligands. So these numbers don't say whether a real film grows. No barrier in a layer has been checked against a measurement. Forty cases on layers were searched again, from another seed and with twice the effort. In r²SCAN+rVV10, 76 bound states moved by 0.06 eV on average (5% of the binding), and three were lower by 0.2 to 0.9 eV. 126 reactions' tops moved by 0.15 eV (13% of their mean distance from the gas's level): 12 were lower by 0.2 to 1.3 eV, and 14 higher by 0.2 to 1.0. So the fastest rate at 250 °C moved over a hundredfold on 17 of 75 faces. Both searches share their potentials and their rules for sites, and can miss the same path. These are calculated steps on ideal slabs, and no forecast of whether or where a film grows, even where the methods agree. A rule that we built on such steps called 22 of 50 published cases of selective deposition rightly (44%), where always saying “no selectivity” gets 25."], "members": [{"member": "MoCl₅ [molybdenum pentachloride]", "r²SCAN+rVV10": -1.3, "rev-vdW-DF2": -1.1, "optB88-vdW": -1.42, "HSE06-D3(BJ)": -1.5}, {"member": "MoO₂Cl₂ [dichlorodioxomolybdenum]", "r²SCAN+rVV10": -1.07, "rev-vdW-DF2": -1.03, "optB88-vdW": -1.25, "HSE06-D3(BJ)": -1.15}], "agreement": {"margin": 0.1, "all methods": {"on_each_member's_sign": {"agree": 2, "disagree": 0}, "on_each_pair's_order": {"agree": 0, "disagree": 0, "too_close_to_tell": 1}}, "rev-vdW-DF2 against r²SCAN+rVV10": {"on_each_member's_sign": {"agree": 2, "disagree": 0}, "on_each_pair's_order": {"agree": 0, "disagree": 0, "too_close_to_tell": 1}, "mean_difference": 0.12, "mean_absolute_difference_as_percent_of_the_mean_size": 10.1, "mean_absolute_difference_in_changes_between_members_as_percent_of_their_mean_size": 69.6}, "optB88-vdW against r²SCAN+rVV10": {"on_each_member's_sign": {"agree": 2, "disagree": 0}, "on_each_pair's_order": {"agree": 1, "disagree": 0}, "mean_difference": -0.15, "mean_absolute_difference_as_percent_of_the_mean_size": 12.7, "mean_absolute_difference_in_changes_between_members_as_percent_of_their_mean_size": 26.1}, "HSE06-D3(BJ) against r²SCAN+rVV10": {"on_each_member's_sign": {"agree": 2, "disagree": 0}, "on_each_pair's_order": {"agree": 1, "disagree": 0}, "mean_difference": -0.14, "mean_absolute_difference_as_percent_of_the_mean_size": 11.8, "mean_absolute_difference_in_changes_between_members_as_percent_of_their_mean_size": 52.2}}}, {"quantity": "the energy of the fastest reaction's top on the layer with one molecule missing, from the reactants, in eV", "methods_and_checks": ["Plane-wave PAW DFT on slabs in the DFT code. Learned potentials proposed the structures, r²SCAN+rVV10 converged them, and any other method is a single point on those. Energies have no zero-point terms. Each member has the fastest of its searched reactions, by transition-state theory at 250 °C and 10 Pa, so the sort can change along the series. A product can fall back until its by-product leaves, or until a further step uses it up, which is assumed to take a second. An H atom that splits off an arriving molecule on a metal is assumed not to return. The layer is one packing in a small periodic cell, on an ideal slab, and a missing molecule repeats in every cell. A real layer has a range of gaps, and boundaries and dirt, and can spread aside to make room. A co-reactant can also change it, as by hydrolysing a silane's remaining ligands. So these numbers don't say whether a real film grows. No barrier in a layer has been checked against a measurement. Forty cases on layers were searched again, from another seed and with twice the effort. In r²SCAN+rVV10, 76 bound states moved by 0.06 eV on average (5% of the binding), and three were lower by 0.2 to 0.9 eV. 126 reactions' tops moved by 0.15 eV (13% of their mean distance from the gas's level): 12 were lower by 0.2 to 1.3 eV, and 14 higher by 0.2 to 1.0. So the fastest rate at 250 °C moved over a hundredfold on 17 of 75 faces. Both searches share their potentials and their rules for sites, and can miss the same path. These are calculated steps on ideal slabs, and no forecast of whether or where a film grows, even where the methods agree. A rule that we built on such steps called 22 of 50 published cases of selective deposition rightly (44%), where always saying “no selectivity” gets 25."], "members": [{"member": "MoCl₅ [molybdenum pentachloride]", "note": "[C₆H₅O]* + MoCl₅ → Cl* + [C₆H₅O]MoCl₄, where the inhibitor's group is in square brackets. Its top is a constrained structure, and no saddle. Somewhere on its path other bonds changed too, or an inhibitor was pushed up.", "r²SCAN+rVV10": -0.27, "rev-vdW-DF2": -0.16, "optB88-vdW": -0.47, "HSE06-D3(BJ)": -0.3}, {"member": "MoO₂Cl₂ [dichlorodioxomolybdenum]", "note": "O–H* + MoO₂Cl₂ → O–MoO₂Cl* + HCl. Somewhere on its path other bonds changed too, or an inhibitor was pushed up.", "r²SCAN+rVV10": -0.05, "rev-vdW-DF2": 0.0, "optB88-vdW": -0.2, "HSE06-D3(BJ)": -0.06}], "agreement": {"margin": 0.1, "all methods": {"on_each_member's_sign": {"agree": 1, "disagree": 0, "too_close_to_tell": 1}, "on_each_pair's_order": {"agree": 1, "disagree": 0}}, "rev-vdW-DF2 against r²SCAN+rVV10": {"on_each_member's_sign": {"agree": 1, "disagree": 0, "too_close_to_tell": 1}, "on_each_pair's_order": {"agree": 1, "disagree": 0}, "mean_difference": 0.08, "mean_absolute_difference_as_percent_of_the_mean_size": 50.0, "mean_absolute_difference_in_changes_between_members_as_percent_of_their_mean_size": 27.3}, "optB88-vdW against r²SCAN+rVV10": {"on_each_member's_sign": {"agree": 1, "disagree": 0, "too_close_to_tell": 1}, "on_each_pair's_order": {"agree": 1, "disagree": 0}, "mean_difference": -0.175, "mean_absolute_difference_as_percent_of_the_mean_size": 109.4, "mean_absolute_difference_in_changes_between_members_as_percent_of_their_mean_size": 22.7}, "HSE06-D3(BJ) against r²SCAN+rVV10": {"on_each_member's_sign": {"agree": 1, "disagree": 0, "too_close_to_tell": 1}, "on_each_pair's_order": {"agree": 1, "disagree": 0}, "mean_difference": -0.02, "mean_absolute_difference_as_percent_of_the_mean_size": 12.5, "mean_absolute_difference_in_changes_between_members_as_percent_of_their_mean_size": 9.1}}}]}